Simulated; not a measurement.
{"formula": "Y2NbC2", "space_group": "C2/c", "property": "plasma frequency and Fermi velocity", "method": {"name": "r²SCAN", "program": "The DFT code and BoltzTraP2 26.3.1", "known_error": "In our tests on 28 metals, its plasma frequencies missed the measured ones by 13% in the median and were mostly too high, most of all in the magnets Fe and FeSn, at 1.7 and 2.6 times the measured."}, "notes": ["BoltzTraP2 interpolated the bands from 880 irreducible k-points. The sums over the Fermi surface are at 300 K, without spin–orbit coupling. The plasma frequency is Drude's, unscreened. All electrons are taken to have one mean free path λ, which isn't calculated. Correlations that make electrons heavier are left out."], "values": {"plasma_frequency_eV": 2.33, "rms_fermi_velocity_1e5_m_per_s": 2.96, "resistivity_times_mean_free_path_1e-16_ohm_m2": 28.7, "lowest_plasma_frequency_eV": 2.05, "highest_plasma_frequency_eV": 2.69, "resistivity_times_mean_free_path_along_best_axis_1e-16_ohm_m2": 21.9, "resistivity_times_mean_free_path_along_worst_axis_1e-16_ohm_m2": 34.6}, "structure": {"cell": {"a": 5.895, "b": 10.597, "c": 5.86, "beta": 107.4}, "sites": [["Y", "4e", 0, 0.0818, 0.25], ["Y", "4e", 0, 0.7591, 0.25], ["Nb", "4e", 0, 0.4514, 0.25], ["C", "8f", 0.2188, 0.4244, 0.9967]], "relaxed_in": "r²SCAN", "starting_structure": "a guess, made by putting other elements into another crystal's structure, and relaxing or resizing it with learned potentials"}, "ground_state": {"method": "r²SCAN", "program": "dft", "energy_above_hull_meV_per_atom": 0, "magnetic_order": "none"}, "notes_on_the_results": {"notes": ["The plasma frequency is 2.69 eV at 13° from the normal to the bc plane, 2.20 along b and 2.05 at 13° from c, with a root mean square of 2.33. On their own k-mesh, these sums have 0.41 states per eV and atom at the Fermi level.", "The resistivity times λ is 21.9 × 10⁻¹⁶ Ω m² at 11° from the normal to the bc plane, 33.3 along b and 34.6 at 11° from c, with a harmonic mean of 28.7."]}, "run_times": {"this_property": ["r²SCAN single point with band energies, 5 runs (10 atoms, 288 k-points): from 12 s (bands at 150 k-points) to 18 s (bands at 880 k-points) on 16 vCPUs (AMD EPYC), summing to 72 s.", "BoltzTraP2, band interpolation and Boltzmann transport, 3 runs (10 atoms, 4 bands): from 2 s (150 irreducible k-points) to 5 s (880 irreducible k-points) on 4 vCPUs (AMD EPYC), summing to 9 s.", "Together these used 20 vCPU-minutes."]}}